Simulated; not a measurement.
{"material": "Fd-3m MgAl₂O₄(111) on Pbcn MgNb₂O₆(100)", "family": "junctions of semiconductors and insulators", "design": {"substrate": "MgNb2O6", "film": "MgAl2O4", "fit": 1}, "method": "One abrupt interface between two stoichiometric slabs in vacuum, at 0 K, with the film strained to the substrate. Indices are on the axes of each space group's standard setting. Each crystal was relaxed beforehand in r²SCAN+rVV10 in VASP. The learned potential PET-MAD ranked its faces and endings, and with D3 chose the arrangement, and but for magnetic metals and some other magnets set the film's thinning and inner displacements and each slab's far face, which DFT holds as they are. r²SCAN+rVV10 in our DFT code (PAW, 480 eV, dipole correction) relaxed up to 6 Å on each side of the interface, and the same atoms of each slab alone, for up to three pairs of endings. The values are those of the pair with the highest work of separation less the cost of its two cuts, which is the potential's less what the bare slabs gain in DFT. Band edges are those of the unstrained bulk crystals in HSE06, plus any spin–orbit shift from r²SCAN in VASP, lined up by the atoms' potentials in each slab's middle, and followed to the interface along any field there.", "check_against_measurements": {"summary": "The valence offsets were compared with published measurements on 103 pairs, whatever face was measured, and the conduction offsets on 40, many of them derived from measured gaps. They were 0.91 and 0.93 eV off (root mean square). Half of the valence offsets were within 0.38 eV, but 19 missed by over 1 eV, and the worst by 3.9 eV. Sorted afterwards, those with a face that is said to be made neutral by a partly filled plane, or with a warning of a field, did no better than predicting no change, and those with a gap of over 6 eV were about 1.2 eV off. The work and the dipole are unchecked. About a fifth of the library was added after this comparison: most of its magnets, ordered alloys and semimetals, every crystal of over 24 atoms, and those with Pr, Nd or a noble gas.", "properties": {"valence offset": {"bar": "missed, with a mean error in a change of 0.92 eV, against a bar of 0.35 and 1.76 for predicting no change", "least_change_taken_as_resolved": "0.95 eV"}, "conduction offset": {"bar": "missed, with a mean error in a change of 0.70 eV, against a bar of 0.35 and 1.42 for predicting no change", "least_change_taken_as_resolved": "0.95 eV"}}}, "known_limit": "Our DFT code often warns that a k-mesh, which is shifted off Γ, lacks the crystal's symmetry. For 107 bulk crystals with that warning, the HSE06 gaps were within 0.1 eV of VASP's. Its effect on the slabs is untested.", "warnings": ["Only those faces of MgNb₂O₆ that have small cells were tried, so it may have one of lower energy.", "Nothing tests how far the two crystals would react in time, or whether this interface could be grown. Other faces, endings or oxygen contents can give very different values."], "caution": "Some of these results are doubtful; see the notes after them.", "substrate": {"formula": "MgNb2O6", "space_group": "Pbcn", "lattice_lengths_A": [14.157, 5.684, 5.014], "face": "(100)", "cells_in_the_ending": 1, "outer_planes_before_relaxing": "Mg, O₄ at 1.2 Å, Nb₂ at 2.3 Å (the cut goes through a plane of Mg₂, and leaves it partly filled, with Mg)", "on_the_relaxed_bare_face": "each element's outermost atom lies at a depth of 0.0 Å for Mg, 0.4 Å for O and 1.5 Å for Nb", "hse06_gap_eV": 5.18, "r2scan_rvv10_gap_without_spin_orbit_coupling_eV": 4.09, "spin_orbit_coupling_included": true, "bare_ionisation_energy_eV": 6.73, "bare_electron_affinity_eV": 1.55}, "film": {"formula": "MgAl2O4", "space_group": "Fd-3m", "lattice_lengths_A": [8.062, 8.062, 8.062], "face": "(111)", "cells_in_the_ending": 2, "outer_planes_before_relaxing": "Al, Mg₂ at 0.6 Å, O₈ at 1.3 Å, Al₆ at 2.3 Å", "on_the_relaxed_bare_face": "each element's outermost atom lies at a depth of 0.0 Å for Al, 0.3 Å for Mg and 0.6 Å for O", "note": "The lattice lengths are the unstrained crystal's, and the bare levels the strained film's.", "hse06_gap_eV": 7.27, "r2scan_rvv10_gap_without_spin_orbit_coupling_eV": 6.22, "spin_orbit_coupling_included": false, "bare_ionisation_energy_eV": 5.39, "bare_electron_affinity_eV": -1.88}, "fit": "2 cells of MgAl₂O₄(111) on 2 of MgNb₂O₆(100), with [1-10] along [010], in 57.0 Å² and 220 atoms; the film is strained by +1.6% and −0.3% in the plane and −0.2% along its normal", "values": {"valence_offset_eV": 1.67, "conduction_offset_eV": 3.76, "work_of_separation_J_per_m2": 3.6, "shortest_distance_across_A": 1.87, "interface_dipole_eV": 0.33, "alignment": "staggered (type II), with the lower conduction edge in MgNb₂O₆ and the higher valence edge in MgAl₂O₄"}, "standard_errors": {}, "definitions": {"valence_offset_eV": "The film's valence edge less the substrate's.", "conduction_offset_eV": "The film's conduction edge less the substrate's.", "work_of_separation_J_per_m2": "The energy to part the interface into two relaxed slabs, with the film still strained.", "shortest_distance_across_A": "The shortest distance between an atom of the substrate and one of the film.", "interface_dipole_eV": "How far joining raises the film's levels against the substrate's, from where a common vacuum level puts them."}, "search": ["the learned potential PET-MAD, with D3's dispersion, relaxed 32 placings, and has a work of separation of 3.72 J/m² for this one", "MgNb₂O₆ ends, before relaxing and in one cell of its face, in Mg, O₄ at 1.2 Å, Nb₂ at 2.3 Å (the cut goes through a plane of Mg₂, and leaves it partly filled, with Mg)", "MgAl₂O₄(111) is made neutral by a partly filled outer plane, and ends, before relaxing and in 2 cells of its face, in Al, Mg₂ at 0.6 Å, O₈ at 1.3 Å, Al₆ at 2.3 Å"], "other_endings": [], "bonding": "shortest distance across 1.87 Å (O–Mg, the film's atom first); contacts within 1.17 times their covalent radii and 0.7 Å of both atoms' shortest: O–Mg 7.0 per nm² at 1.87–2.01 Å, Mg–O 3.5 per nm² at 1.98–2.09 Å, Al–O 5.3 per nm² at 1.98–2.12 Å", "structure": {"cell_A": [[0.0, 5.684, 0.0], [-10.029, 0.0, 0.0], [0.0, 0.0, 53.76]], "symbols": "Mg O O O O Nb Nb O O O O Nb Nb O O O O Mg Mg O O O O Nb Nb O O O O Nb Nb O O O O Mg Mg O O O O Nb Nb O O O O Nb Nb O O O O Mg Mg O O O O Nb Nb O O O O Nb Nb O O O O Mg Mg O O O O Nb Nb O O O O Nb Nb O O O O Mg Mg O O O O Nb Nb O O O O Nb Nb O O O O Mg Al Mg Mg O O O O O O O O Al Al Al Al Al Al O O O O O O O O Mg Mg Al Al Mg Mg O O O O O O O O Al Al Al Al Al Al O O O O O O O O Mg Mg Al Al Mg Mg O O O O O O O O Al Al Al Al Al Al O O O O O O O O Mg Mg Al Al Mg Mg O O O O O O O O Al Al Al Al Al Al O O O O O O O O Mg Mg Al", "substrate_atoms": 108, "positions_from_the_learned_potential_A": [[-1.02, 4.14, 7.34], [-1.82, 2.43, 7.68], [-4.35, 3.43, 7.86], [-4.96, 0.31, 7.9], [-2.35, 5.32, 7.96], [-1.31, 1.19, 8.85], [-3.79, 4.66, 9.02], [-2.96, 0.81, 10.08], [-0.44, 4.96, 10.16], [-0.4, 2.15, 10.3], [-2.89, 3.56, 10.34], [-3.78, 1.8, 11.53], [-1.26, 3.89, 11.54], [-2.15, 2.24, 12.44], [-4.65, 3.44, 12.44], [-4.57, 0.64, 12.67], [-2.07, 5.04, 12.67], [-1.25, 0.94, 13.79], [-3.76, 4.75, 13.79], [-0.44, 5.04, 14.91], [-2.95, 0.64, 14.91], [-2.87, 3.44, 15.13], [-0.36, 2.24, 15.13], [-1.24, 3.89, 16.05], [-3.75, 1.79, 16.05], [-4.61, 3.54, 17.25], [-2.1, 2.14, 17.25], [-2.1, 4.98, 17.41], [-4.61, 0.7, 17.41], [-3.75, 4.64, 18.61], [-1.24, 1.05, 18.61], [-0.36, 5.08, 19.52], [-2.87, 0.6, 19.52], [-2.95, 3.49, 19.75], [-0.44, 2.2, 19.75], [-3.76, 1.9, 20.87], [-1.25, 3.78, 20.87], [-2.07, 2.2, 21.99], [-4.57, 3.49, 21.99], [-4.65, 0.6, 22.21], [-2.15, 5.08, 22.21], [-1.31, 1.07, 23.16], [-3.77, 4.65, 23.11], [-2.89, 0.73, 24.36], [-0.35, 5.04, 24.37], [-0.41, 2.19, 24.47], [-2.94, 3.55, 24.51], [-3.72, 1.79, 25.89], [-1.36, 3.96, 25.63], [-2.07, 2.29, 26.73], [-4.75, 3.39, 26.62], [-4.5, 0.56, 26.83], [-1.99, 5.1, 26.79], [-5.39, 5.0, 28.14], [-6.03, 4.14, 7.34], [-6.83, 2.43, 7.68], [-9.36, 3.43, 7.86], [-9.98, 0.31, 7.9], [-7.37, 5.32, 7.96], [-6.32, 1.19, 8.85], [-8.81, 4.66, 9.02], [-7.97, 0.81, 10.08], [-5.46, 4.96, 10.16], [-5.41, 2.15, 10.3], [-7.9, 3.56, 10.34], [-8.8, 1.8, 11.53], [-6.28, 3.89, 11.54], [-7.16, 2.24, 12.44], [-9.67, 3.44, 12.44], [-9.59, 0.64, 12.67], [-7.08, 5.04, 12.67], [-6.27, 0.94, 13.79], [-8.78, 4.75, 13.79], [-5.46, 5.04, 14.91], [-7.96, 0.64, 14.91], [-7.88, 3.44, 15.13], [-5.37, 2.24, 15.13], [-6.26, 3.89, 16.05], [-8.77, 1.79, 16.05], [-9.63, 3.54, 17.25], [-7.12, 2.14, 17.25], [-7.12, 4.98, 17.41], [-9.63, 0.7, 17.41], [-8.77, 4.64, 18.61], [-6.26, 1.05, 18.61], [-5.37, 5.08, 19.52], [-7.88, 0.6, 19.52], [-7.96, 3.49, 19.75], [-5.46, 2.2, 19.75], [-8.78, 1.9, 20.87], [-6.27, 3.78, 20.87], [-7.08, 2.2, 21.99], [-9.59, 3.49, 21.99], [-9.67, 0.6, 22.21], [-7.16, 5.08, 22.21], [-6.25, 1.06, 23.12], [-8.81, 4.68, 23.06], [-7.91, 0.68, 24.35], [-5.42, 4.98, 24.28], [-5.44, 2.1, 24.52], [-8.0, 3.52, 24.5], [-8.77, 1.83, 25.58], [-6.26, 3.83, 25.59], [-7.28, 2.3, 26.64], [-9.81, 3.39, 26.76], [-9.63, 0.86, 26.92], [-7.01, 4.97, 26.8], [-8.8, 4.88, 27.58], [-8.73, 4.99, 46.42], [-2.11, 4.98, 46.05], [-6.91, 2.15, 45.93], [-2.89, 0.78, 45.35], [-0.23, 4.98, 45.64], [-2.89, 3.5, 45.35], [-7.97, 3.67, 45.65], [-5.22, 2.14, 45.34], [-7.98, 0.63, 45.66], [-5.4, 4.98, 45.33], [-0.36, 2.15, 45.32], [-9.64, 0.8, 44.34], [-6.92, 4.98, 44.34], [-9.64, 3.49, 44.34], [-4.48, 3.56, 44.48], [-2.09, 2.14, 44.49], [-4.48, 0.73, 44.48], [-8.73, 4.99, 43.57], [-3.68, 2.14, 43.39], [-1.07, 3.44, 43.23], [-3.96, 4.98, 43.23], [-1.07, 0.85, 43.23], [-6.19, 0.57, 43.24], [-8.88, 2.14, 43.27], [-6.19, 3.72, 43.24], [-2.12, 4.99, 42.67], [-7.04, 2.14, 42.61], [-5.4, 4.99, 42.06], [-0.42, 2.14, 42.03], [-8.75, 4.98, 41.53], [-3.74, 2.14, 41.49], [-9.7, 0.87, 40.82], [-6.91, 4.99, 40.82], [-9.7, 3.42, 40.82], [-4.69, 3.71, 40.82], [-1.89, 2.14, 40.82], [-4.69, 0.57, 40.82], [-2.09, 4.98, 40.7], [-7.11, 2.14, 40.7], [-6.26, 0.72, 39.72], [-3.76, 4.98, 39.72], [-6.26, 3.56, 39.72], [-1.25, 3.56, 39.72], [-8.77, 2.14, 39.72], [-1.25, 0.72, 39.72], [-5.42, 4.99, 38.74], [-0.4, 2.14, 38.74], [-7.84, 3.42, 38.63], [-0.6, 4.99, 38.62], [-7.84, 0.87, 38.63], [-2.82, 0.57, 38.63], [-5.62, 2.14, 38.62], [-2.83, 3.71, 38.63], [-8.78, 4.99, 37.99], [-3.77, 2.14, 37.99], [-2.08, 4.99, 37.4], [-7.1, 2.14, 37.4], [-5.41, 4.99, 36.81], [-0.4, 2.14, 36.81], [-6.36, 0.87, 36.17], [-3.56, 4.99, 36.18], [-6.36, 3.42, 36.17], [-1.35, 3.71, 36.17], [-8.58, 2.14, 36.18], [-1.34, 0.57, 36.17], [-8.78, 4.98, 36.05], [-3.76, 2.14, 36.05], [-2.92, 0.72, 35.08], [-0.41, 4.98, 35.08], [-2.92, 3.56, 35.08], [-7.93, 3.56, 35.08], [-5.43, 2.14, 35.08], [-7.93, 0.72, 35.08], [-2.08, 4.99, 34.1], [-7.09, 2.14, 34.1], [-4.49, 3.42, 33.98], [-7.29, 4.99, 33.97], [-4.5, 0.87, 33.98], [-9.51, 0.57, 33.98], [-2.28, 2.14, 33.97], [-9.51, 3.71, 33.98], [-5.44, 4.98, 33.33], [-0.44, 2.14, 33.3], [-8.79, 4.99, 32.74], [-3.76, 2.14, 32.74], [-2.11, 4.98, 32.16], [-7.1, 2.14, 32.14], [-3.02, 0.87, 31.55], [-0.27, 4.99, 31.52], [-3.02, 3.41, 31.55], [-8.08, 3.71, 31.53], [-5.25, 2.14, 31.58], [-8.09, 0.58, 31.53], [-5.48, 4.98, 31.43], [-0.45, 2.15, 31.36], [-9.64, 0.73, 30.42], [-7.1, 4.98, 30.44], [-9.64, 3.57, 30.42], [-4.63, 3.53, 30.41], [-2.18, 2.15, 30.4], [-4.62, 0.74, 30.42], [-8.81, 4.99, 29.46], [-3.79, 2.13, 29.49], [-1.18, 3.42, 29.26], [-3.93, 4.97, 29.45], [-1.19, 0.88, 29.28], [-6.25, 0.61, 29.41], [-9.0, 2.17, 29.25], [-6.25, 3.67, 29.4], [-2.2, 5.0, 28.74], [-7.1, 2.13, 28.68], [-0.51, 2.12, 28.12]], "relaxed_positions_A": [[-1.02, 4.14, 7.34], [-1.82, 2.43, 7.68], [-4.35, 3.43, 7.86], [-4.96, 0.31, 7.9], [-2.35, 5.32, 7.96], [-1.31, 1.19, 8.85], [-3.79, 4.66, 9.02], [-2.96, 0.81, 10.08], [-0.44, 4.96, 10.16], [-0.4, 2.15, 10.3], [-2.89, 3.56, 10.34], [-3.78, 1.8, 11.53], [-1.26, 3.89, 11.54], [-2.15, 2.24, 12.44], [-4.65, 3.44, 12.44], [-4.57, 0.64, 12.67], [-2.07, 5.04, 12.67], [-1.25, 0.94, 13.79], [-3.76, 4.75, 13.79], [-0.44, 5.04, 14.91], [-2.95, 0.64, 14.91], [-2.87, 3.44, 15.13], [-0.36, 2.24, 15.13], [-1.24, 3.89, 16.05], [-3.75, 1.79, 16.05], [-4.61, 3.54, 17.25], [-2.1, 2.14, 17.25], [-2.1, 4.98, 17.41], [-4.61, 0.7, 17.41], [-3.75, 4.64, 18.61], [-1.24, 1.05, 18.61], [-0.36, 5.08, 19.52], [-2.87, 0.6, 19.52], [-2.95, 3.49, 19.75], [-0.44, 2.2, 19.75], [-3.76, 1.9, 20.87], [-1.25, 3.78, 20.87], [-2.07, 2.2, 21.99], [-4.57, 3.49, 21.99], [-4.65, 0.6, 22.21], [-2.15, 5.08, 22.21], [-1.3, 1.07, 23.16], [-3.77, 4.64, 23.12], [-2.89, 0.72, 24.35], [-0.35, 5.04, 24.37], [-0.4, 2.19, 24.46], [-2.93, 3.55, 24.51], [-3.72, 1.79, 25.88], [-1.35, 3.97, 25.65], [-2.06, 2.29, 26.71], [-4.74, 3.39, 26.61], [-4.5, 0.56, 26.82], [-2.0, 5.11, 26.81], [-5.4, 5.03, 28.16], [-6.03, 4.14, 7.34], [-6.83, 2.43, 7.68], [-9.36, 3.43, 7.86], [-9.98, 0.31, 7.9], [-7.37, 5.32, 7.96], [-6.32, 1.19, 8.85], [-8.81, 4.66, 9.02], [-7.97, 0.81, 10.08], [-5.46, 4.96, 10.16], [-5.41, 2.15, 10.3], [-7.9, 3.56, 10.34], [-8.8, 1.8, 11.53], [-6.28, 3.89, 11.54], [-7.16, 2.24, 12.44], [-9.67, 3.44, 12.44], [-9.59, 0.64, 12.67], [-7.08, 5.04, 12.67], [-6.27, 0.94, 13.79], [-8.78, 4.75, 13.79], [-5.46, 5.04, 14.91], [-7.96, 0.64, 14.91], [-7.88, 3.44, 15.13], [-5.37, 2.24, 15.13], [-6.26, 3.89, 16.05], [-8.77, 1.79, 16.05], [-9.63, 3.54, 17.25], [-7.12, 2.14, 17.25], [-7.12, 4.98, 17.41], [-9.63, 0.7, 17.41], [-8.77, 4.64, 18.61], [-6.26, 1.05, 18.61], [-5.37, 5.08, 19.52], [-7.88, 0.6, 19.52], [-7.96, 3.49, 19.75], [-5.46, 2.2, 19.75], [-8.78, 1.9, 20.87], [-6.27, 3.78, 20.87], [-7.08, 2.2, 21.99], [-9.59, 3.49, 21.99], [-9.67, 0.6, 22.21], [-7.16, 5.08, 22.21], [-6.25, 1.06, 23.13], [-8.8, 4.67, 23.08], [-7.9, 0.68, 24.34], [-5.42, 4.97, 24.28], [-5.44, 2.1, 24.52], [-8.0, 3.52, 24.5], [-8.77, 1.82, 25.6], [-6.25, 3.83, 25.6], [-7.27, 2.3, 26.64], [-9.8, 3.4, 26.75], [-9.63, 0.86, 26.92], [-7.01, 4.99, 26.79], [-8.8, 4.88, 27.61], [-8.74, 5.0, 46.44], [-2.13, 5.0, 46.08], [-6.92, 2.16, 45.96], [-2.9, 0.8, 45.37], [-0.25, 5.0, 45.67], [-2.9, 3.51, 45.37], [-7.98, 3.68, 45.67], [-5.23, 2.16, 45.37], [-7.99, 0.64, 45.68], [-5.41, 5.0, 45.36], [-0.37, 2.16, 45.34], [-9.65, 0.81, 44.37], [-6.93, 5.0, 44.36], [-9.65, 3.51, 44.36], [-4.49, 3.57, 44.5], [-2.1, 2.16, 44.51], [-4.49, 0.74, 44.5], [-8.74, 5.0, 43.59], [-3.69, 2.16, 43.41], [-1.08, 3.46, 43.25], [-3.97, 5.0, 43.26], [-1.08, 0.87, 43.25], [-6.2, 0.58, 43.26], [-8.89, 2.16, 43.3], [-6.2, 3.73, 43.26], [-2.13, 5.0, 42.7], [-7.05, 2.16, 42.64], [-5.41, 5.0, 42.09], [-0.44, 2.16, 42.05], [-8.76, 5.0, 41.56], [-3.75, 2.16, 41.52], [-9.71, 0.89, 40.84], [-6.92, 5.0, 40.85], [-9.71, 3.43, 40.84], [-4.7, 3.73, 40.84], [-1.9, 2.16, 40.85], [-4.7, 0.59, 40.84], [-2.1, 5.0, 40.72], [-7.12, 2.16, 40.72], [-6.27, 0.74, 39.74], [-3.77, 5.0, 39.75], [-6.28, 3.58, 39.74], [-1.26, 3.58, 39.74], [-8.78, 2.16, 39.75], [-1.26, 0.74, 39.74], [-5.43, 5.0, 38.77], [-0.42, 2.16, 38.77], [-7.85, 3.43, 38.65], [-0.62, 5.0, 38.64], [-7.85, 0.89, 38.65], [-2.84, 0.59, 38.65], [-5.63, 2.16, 38.64], [-2.84, 3.73, 38.65], [-8.8, 5.0, 38.01], [-3.78, 2.16, 38.01], [-2.1, 5.0, 37.42], [-7.11, 2.16, 37.42], [-5.42, 5.0, 36.83], [-0.41, 2.16, 36.83], [-6.37, 0.89, 36.2], [-3.57, 5.0, 36.2], [-6.37, 3.43, 36.19], [-1.36, 3.73, 36.2], [-8.59, 2.16, 36.2], [-1.35, 0.59, 36.19], [-8.79, 5.0, 36.08], [-3.77, 2.16, 36.08], [-2.93, 0.74, 35.1], [-0.42, 5.0, 35.1], [-2.93, 3.58, 35.1], [-7.94, 3.58, 35.1], [-5.44, 2.16, 35.1], [-7.95, 0.74, 35.1], [-2.09, 5.0, 34.12], [-7.1, 2.16, 34.12], [-4.51, 3.43, 34.0], [-7.3, 5.0, 34.0], [-4.51, 0.89, 34.01], [-9.52, 0.59, 34.0], [-2.29, 2.16, 34.0], [-9.52, 3.73, 34.01], [-5.45, 5.0, 33.37], [-0.45, 2.16, 33.34], [-8.8, 5.0, 32.78], [-3.77, 2.16, 32.78], [-2.12, 5.0, 32.2], [-7.11, 2.16, 32.18], [-3.03, 0.89, 31.56], [-0.28, 5.0, 31.53], [-3.02, 3.43, 31.56], [-8.09, 3.72, 31.54], [-5.26, 2.16, 31.59], [-8.09, 0.6, 31.54], [-5.48, 4.99, 31.44], [-0.46, 2.16, 31.37], [-9.64, 0.74, 30.45], [-7.1, 5.0, 30.47], [-9.65, 3.58, 30.45], [-4.63, 3.55, 30.44], [-2.19, 2.16, 30.42], [-4.62, 0.75, 30.45], [-8.82, 5.0, 29.47], [-3.79, 2.15, 29.5], [-1.18, 3.44, 29.26], [-3.94, 4.99, 29.45], [-1.19, 0.89, 29.29], [-6.25, 0.63, 29.42], [-9.01, 2.18, 29.25], [-6.26, 3.7, 29.4], [-2.2, 5.01, 28.78], [-7.11, 2.15, 28.72], [-0.51, 2.13, 28.15]], "largest_force_eV_per_A": 0.033}, "notes_on_the_results": {"warnings": ["MgNb₂O₆'s bare levels, and so the dipole, are those of its partly filled plane, and may be far from a real surface's. So may the line-up, where the crystals hardly bond.", "Alone, the slab of MgAl₂O₄ carries a field, by which its bare levels were moved 0.33 eV.", "Alone, the slab of MgAl₂O₄ has states deep in its gap, as a face that isn't fully reconstructed does. Its bare levels, the dipole and the work may therefore be far from a real surface's, and so may the line-up where the crystals hardly bond.", "The joined cell has rearranged, moving an atom of Mg in MgNb₂O₆ by 1.7 Å, and another search could end elsewhere.", "The crystals have begun to react or mix, and the values include that. These atoms have lost at least half of their shortest bonds to their own crystal, and are bonded to the other: 1 O of MgNb₂O₆ (from Mg to Mg)."]}, "run_times": ["structure search with the learned potential PET-MAD and D3 (220 atoms): 764 s on 16 vCPUs (AMD EPYC).", "r²SCAN+rVV10 potentials and edges of a bulk crystal in our DFT code, 2 runs (14 to 36 atoms): 4 to 7 s each on 16 vCPUs (AMD EPYC).", "HSE06 band edges of a bulk crystal in our DFT code (36 atoms): 15 s on 60 vCPUs (AMD EPYC).", "HSE06 band edges of a bulk crystal in our DFT code (14 atoms): 11 s on 16 vCPUs (Intel Xeon).", "r²SCAN+rVV10 relaxation of a slab in our DFT code, 3 runs (108 to 220 atoms): 65 to 653 s each on 16 vCPUs (AMD EPYC, Intel Xeon).", "r²SCAN+rVV10 single point of a slab in our DFT code, 3 runs (108 to 220 atoms): 26 to 213 s each on 16 vCPUs (AMD EPYC)."]}